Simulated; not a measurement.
{"formula": "FrTlSb", "space_group": "C2/m", "property": "band gap", "method": {"name": "HSE06, without phonons or spin–orbit coupling, but for the values that name the coupling", "program": "dft", "known_error": "In our tests on 27 semiconductors to which it gave under 1 eV, HSE06 missed the measured gap by 0.2 eV on average."}, "notes": ["HSE06's band edges were sought on its k-mesh, at points where the ground state's bands lie at or near their edges, and where its own levels pointed to a narrower gap. So a place that symmetry doesn't fix is usually taken from those bands, and is only rough.", "The change that spin–orbit coupling makes to the gap is from HSE06 made self-consistent with it.", "In our tests on 16 gaps under 4 eV, HSE06 with the coupling was 0.2 eV narrower than measured on average, and it can be 1 eV narrower in an ionic crystal.", "Coordinates of k are in the reciprocal axes of the conventional cell.", "The remaining notes are on the crystal's structure and ground state.", "Nearly all the compounds of Fr from which the hull is built are copies of like elements' compounds, so a missing competing phase is likelier than usual."], "values": {"band_gap_eV": 0.56, "gap_type": "indirect", "valence_top_at": "zone-boundary point k = (0, 1, 0)", "conduction_bottom_at": "near k = (0.54, 0, −0.05)", "least_direct_gap_eV": 0.75, "least_direct_gap_at": "zone-boundary point k = (0.5, 0.5, 0)", "band_gap_with_spin_orbit_eV": 0.47, "least_direct_gap_with_spin_orbit_eV": 0.65}, "structure": {"cell": {"a": 9.012, "b": 13.801, "c": 4.82, "beta": 119.83}, "sites": [["Fr", "4g", 0, 0.159, 0], ["Tl", "4h", 0, 0.3747, 0.5], ["Sb", "4i", 0.3188, 0, 0.7851]], "relaxed_in": "r²SCAN+rVV10", "starting_structure": "a guess, made by putting other elements into another crystal's structure, with its cell estimated from like compounds, by learned potentials and a fit to DFT's volumes"}, "ground_state": {"method": "r²SCAN+rVV10", "program": "dft", "energy_above_hull_meV_per_atom": 25, "band_gap_eV": 0.39, "band_gap_with_spin_orbit_eV": 0.39, "magnetic_order": "none"}, "notes_on_the_results": {"notes": ["The coupling changes the ground state's gap by at most a third, and on average narrows its direct gaps by under a third of the least one, so the bands are taken not to be inverted by it."]}, "run_times": {"this_property": ["HSE06 single point with band energies, 3 runs (6 atoms): from 18 s (24 k-points, bands at 8 k-points) to 31 s (36 k-points, bands at 8 k-points) on 16 vCPUs (Intel Xeon), summing to 73 s.", "HSE06+SOC single point with band energies (6 atoms, 36 k-points, bands at 4 k-points): 15 min on 32 vCPUs (Intel Xeon).", "Together these used 8.5 vCPU-hours."]}}